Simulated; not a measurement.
{"formula": "NbRhB3", "space_group": "Cmcm", "property": "orbital make-up of the electronic states", "method": {"name": "r²SCAN, with Löwdin's projections of the states", "program": "our DFT code", "known_error": "In our tests on 61 crystals, our DFT code and VASP agreed within 0.05 eV on a centre and 1 point on a share nine times in ten, but another choice of orbitals often changes a share by 10 to 60% of itself, and typically moves a centre by 0.1 eV, or by 0.3 for an early metal's d and 0.7 for a metal's p."}, "notes": ["Our DFT code projects the states on free atoms' orbitals, made orthogonal by Löwdin's method, and our own script averages over energy, so counts and shares are approximate.", "A shell's centre is the mean energy of the middle 80% of its filled states, over all its element's atoms, and its marks are the means around their 10% and 90% points. Its count includes its share of the bonds, so a formally empty shell has one too.", "Energies are from the Fermi level, and states are counted down to −12 eV, or −17 for Nb 4d and B 2p. A shell may have gaps between its marks, so its centre is a mean and needn't be a level. Weight in a distant band can pull a mark far out, and the centre too.", "Densities of states are of both spins, and are converged to about 5%, except beside narrow peaks and in dips. Those at the Fermi level are averaged over about 0.1 eV, so beside a steep edge they take in its tail.", "The rest of the states lies in shells that aren't named, such as most elements' outer s, or in no orbital, as between the atoms. Most metals' empty p shells aren't projected on, so their neighbours' counts and shares take in part of that weight."], "values": {"filled_shells": {"Nb 4d": {"electrons_per_atom": 4.1, "centre_eV": -4.48, "lower_mark_eV": -9.9, "upper_mark_eV": -0.9}, "Rh 4d": {"electrons_per_atom": 8.1, "centre_eV": -3.79, "lower_mark_eV": -6.9, "upper_mark_eV": -1.2}, "B 2p": {"electrons_per_atom": 2.5, "centre_eV": -5.97, "lower_mark_eV": -10.4, "upper_mark_eV": -2.7}}, "states_at_the_fermi_level_per_eV_per_atom": 0.23, "mean_states_per_eV_per_atom_in_ranges_from_the_fermi_level": {"−1.5 to 0 eV": 0.3, "−0.3 to 0 eV": 0.22, "0 to 0.3 eV": 0.26, "0 to 1.5 eV": 0.33}, "shares_at_the_fermi_level_percent": {"Nb 4d": 44, "Rh 4d": 33, "B 2p": 20, "the rest": 4}, "states_at_the_fermi_level_per_eV_per_atom_of_its_element": {"Nb 4d": 0.5, "Rh 4d": 0.38, "B 2p": 0.077}}, "structure": {"cell": {"a": 3.291, "b": 18.32, "c": 3.125}, "sites": [["Nb", "4c", 0, 0.0735, 0.25], ["Rh", "4c", 0, 0.7966, 0.25], ["B", "4c", 0, 0.3759, 0.25], ["B", "4c", 0, 0.4753, 0.25], ["B", "4c", 0, 0.6771, 0.25]], "relaxed_in": "r²SCAN", "starting_structure": "a guess, made by putting other elements into another crystal's structure, and relaxing or resizing it with learned potentials"}, "ground_state": {"method": "r²SCAN", "program": "our DFT code", "energy_above_hull_meV_per_atom": 0, "magnetic_order": "none"}, "notes_on_the_results": {"notes": ["Within 1.5 eV of the Fermi level the density of states, per eV and atom and averaged over about 0.1 eV, is highest (0.51) at −1.00 eV. It stays above half of that from −2.58 to −0.78 eV, which reaches beyond those 1.5 eV. Within 1.5 eV of the Fermi level it is lowest (0.18) at −0.45 eV."]}, "run_times": {"this_property": ["Our DFT code, r²SCAN single point with density of states (10 atoms, 11×11×11 k-mesh, 8,400-point k-mesh for the density of states): 33 s on 16 vCPUs (AMD EPYC)."]}}